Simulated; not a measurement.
{"property": "wetting of a surface by a metal: the energies of its first pseudomorphic layers", "metal": "Ti", "substrate": "W(100)", "series": ["Whole layers on W(100), by the metal", "Whole layers of Ti, by the substrate"], "slab": "The slab was cut from the bulk crystal, and its lowest 2 atoms are held. Its cell has 10 atoms.", "method": "Plane-wave PAW DFT, with a dipole correction, a 15×15 k-mesh and 0.15 eV of Gaussian smearing, from which the energies are extrapolated to none. r²SCAN+rVV10 (cutoff 450 eV) chose the structures. PBEsol (420 eV), rev-vdW-DF2 (420 eV) and RPBE (420 eV) relaxed those again wherever they give a value, with no wider search. Each of these has its own lattice constant. In the DFT code each final energy had a search for lower electronic states with collinear spins, which doesn't try every magnetic order. There is no spin–orbit, zero-point or thermal term, and no vibrations were calculated. The free atom is in each method's lowest state, which needn't be the real atom's.", "search": "Each layer has one atom in the face's smallest cell. It was relaxed from each deep hollow of the best stack so far. Each method then relaxed the best again from a shifted start with no symmetry, while the other places may be saddles. The buried layer began as the first, with its atom and the substrate's top one swapped. The face's smallest cell allows nothing with a longer period, such as a slightly denser or looser layer, a dislocation, a ripple, or an alloy or antiferromagnetic order within a layer, any of which could lie lower. The clean face is unreconstructed too, which favours wetting where the real one reconstructs.", "definitions": "A layer's energy is the best stack's with it less the best without it, for each atom, over the unstrained bulk metal. If the first is negative, a whole layer is lower than large islands on this bare surface, so the metal wets it in equilibrium. If it's positive, this pseudomorphic layer alone doesn't wet.", "known_errors": "This method missed our own mark against measurements. In r²SCAN+rVV10 the first layer's sign gave the observed growth in 29 of 35 pairs, and wrongly said 'wets' in 1 and 'does not wet' in 5, while guessing that metals alone are wetted gets 29. Most of the latter misses are cobalt's. Real growth needn't be in equilibrium, and no nitride or carbide was among those pairs. On twelve of their own faces, metals' layers, which should be zero, were within 0.04 eV of it (about 1% of their cohesive energies). The smallest cell can hold a layer that isn't stable. Growing a stack layer by layer can miss a lower one. ", "doubts": ["Some of these results are doubtful; see the notes after them."], "layers'_energies_over_the_bulk_metal_eV": {"layer 1": {"r²SCAN+rVV10": -1.75, "PBEsol": -1.62, "rev-vdW-DF2": -1.54, "RPBE": -1.51}, "layer 2": {"r²SCAN+rVV10": 0.02, "PBEsol": -0.01, "rev-vdW-DF2": -0.02, "RPBE": 0.03}, "layer 3": {"r²SCAN+rVV10": 0.09, "PBEsol": 0.14, "rev-vdW-DF2": 0.14, "RPBE": 0.13}}, "agreement_on_the_sign": {"layer 1": "all 4 methods agree", "layer 2": "too close to tell, as a value is within 0.04 eV of zero", "layer 3": "all 4 methods agree"}, "first_layer's_change_of_the_surface_energy_J_per_m2": {"r²SCAN+rVV10": -2.8, "PBEsol": -2.6, "rev-vdW-DF2": -2.45, "RPBE": -2.37}, "first_layer's_binding_against_free_atoms_eV": {"r²SCAN+rVV10": 6.62, "PBEsol": 7.44, "rev-vdW-DF2": 6.92, "RPBE": 6.33}, "first_layer_buried_under_the_substrate's_top_layer_over_lying_on_it_eV": {"r²SCAN+rVV10": 1.63, "PBEsol": 1.52, "rev-vdW-DF2": 1.42, "RPBE": 1.47}, "free_atom's_unpaired_electrons": {"r²SCAN+rVV10": 4.0, "PBEsol": 4.0, "rev-vdW-DF2": 3.5, "RPBE": 3.7}, "bulk_metal_cohesive_energy_eV": {"r²SCAN+rVV10": 4.87, "PBEsol": 5.82, "rev-vdW-DF2": 5.38, "RPBE": 4.81}, "in_r²SCAN+rVV10": {"surface_cell_ang": [[3.162, 0.0], [0.0, 3.162]], "bulk_metal": "hcp, with a = 2.928 Å and c = 4.625 Å", "principal_strains_of_the_layers_percent": {"against bcc (100) at the same volume per atom": [-2.7, -2.7]}, "clean_slab": {"work_function_eV": 4.2}, "with 1 layer": {"neighbours_beneath_from_the_first_layer_up": ["4 W at 2.69 Å and 1 W at 3.06 Å, and straight above W at a depth of 3.06 Å"], "bader_charges_from_the_first_layer_up_e": [0.95], "Hirshfeld_moments_from_the_first_layer_up_muB": [0.16], "top_layer's_d_band_centre_within_-10_to_8_eV_of_the_Fermi_level_eV": 0.9, "work_function_eV": 3.59, "atoms_ang": ["W 0.000 0.000 2.000", "W 1.581 1.581 3.581", "W 0.000 0.000 5.157", "W 1.581 1.581 6.733", "W 0.000 0.000 8.316", "W 1.581 1.581 9.891", "W 0.000 0.000 11.482", "W 1.581 1.581 13.039", "W 0.000 0.000 14.654", "W 1.581 1.581 16.216", "Ti 3.162 3.162 17.715"]}, "with 2 layers": {"neighbours_beneath_from_the_first_layer_up": ["4 W at 2.75 Å and 1 W at 3.14 Å, and straight above W at a depth of 3.14 Å", "4 Ti at 2.75 Å and 1 W at 3.20 Å, and straight above W at a depth of 3.20 Å"], "bader_charges_from_the_first_layer_up_e": [0.78, -0.04], "Hirshfeld_moments_from_the_first_layer_up_muB": [0.0, 0.0], "top_layer's_d_band_centre_within_-10_to_8_eV_of_the_Fermi_level_eV": 1.2, "work_function_eV": 3.27, "atoms_ang": ["W 0.000 0.000 2.000", "W 1.581 1.581 3.581", "W 0.000 0.000 5.155", "W 1.581 1.581 6.735", "W 0.000 0.000 8.312", "W 1.581 1.581 9.895", "W 0.000 0.000 11.478", "W 1.581 1.581 13.041", "W 0.000 0.000 14.642", "W 1.581 1.581 16.187", "Ti 3.162 3.162 17.782", "Ti 4.742 4.742 19.389"]}, "with 3 layers": {"neighbours_beneath_from_the_first_layer_up": ["4 W at 2.74 Å and 1 W at 3.12 Å, and straight above W at a depth of 3.12 Å", "4 Ti at 2.87 Å, and straight above W at a depth of 3.38 Å", "4 Ti at 2.75 Å, and straight above Ti at a depth of 3.41 Å"], "Hirshfeld_moments_from_the_first_layer_up_muB": [-0.73, -0.79, 0.11], "top_layer's_d_band_centre_within_-10_to_8_eV_of_the_Fermi_level_eV": 1.13, "work_function_eV": 3.37, "atoms_ang": ["W 0.000 0.000 2.000", "W 1.581 1.581 3.581", "W 0.000 0.000 5.155", "W 1.581 1.581 6.735", "W 0.000 0.000 8.313", "W 1.581 1.581 9.893", "W 0.000 0.000 11.478", "W 1.581 1.581 13.041", "W 0.000 0.000 14.645", "W 1.581 1.581 16.191", "Ti 3.162 3.162 17.770", "Ti 4.742 4.742 19.570", "Ti 6.323 6.323 21.179"]}, "with the buried layer": {"top_atoms_ang": ["W 1.581 1.581 13.055", "W 0.000 0.000 14.601", "Ti 1.581 1.581 16.197", "W 3.162 3.162 17.642"]}}, "notes_on_the_results": {"doubts": ["The clean slab is magnetic in r²SCAN+rVV10, which may be an artefact, and the energies there include whatever of that magnetism the metal quenches."]}, "run_times": ["r²SCAN+rVV10 relaxation of a bulk metal in the DFT code, 2 runs (1 to 2 atoms): 9 to 12 s each on 8 vCPUs (AMD EPYC).", "r²SCAN+rVV10 relaxation of a clean slab (10 atoms): 188 s on 16 vCPUs (AMD EPYC).", "r²SCAN+rVV10 relaxation of whole layers, with the search for lower states, in the DFT code, 4 runs (11 to 13 atoms): 221 to 470 s each on 8 vCPUs (AMD EPYC).", "r²SCAN+rVV10 relaxation of whole layers from a shifted start, with no symmetry, in the DFT code, 8 runs (11 to 13 atoms): 159 to 492 s each on 8 vCPUs (AMD EPYC).", "PBEsol relaxation of a bulk metal in the DFT code, 2 runs (1 to 2 atoms): 8 to 9 s each on 8 vCPUs (AMD EPYC).", "PBEsol relaxation of a clean slab (10 atoms): 10 s on 16 vCPUs (AMD EPYC).", "PBEsol relaxation of whole layers, with the search for lower states, in the DFT code, 4 runs (11 to 13 atoms): 118 to 164 s each on 8 vCPUs (AMD EPYC).", "PBEsol relaxation of whole layers from a shifted start, with no symmetry, in the DFT code, 4 runs (11 to 13 atoms): 50 to 159 s each on 8 vCPUs (AMD EPYC).", "rev-vdW-DF2 relaxation of a bulk metal in the DFT code, 2 runs (1 to 2 atoms): 9 to 12 s each on 8 vCPUs (AMD EPYC).", "rev-vdW-DF2 relaxation of a clean slab (10 atoms): 11 s on 16 vCPUs (AMD EPYC).", "rev-vdW-DF2 relaxation of whole layers, with the search for lower states, in the DFT code, 4 runs (11 to 13 atoms): 100 to 150 s each on 8 vCPUs (AMD EPYC).", "rev-vdW-DF2 relaxation of whole layers from a shifted start, with no symmetry, in the DFT code, 4 runs (11 to 13 atoms): 51 to 83 s each on 8 vCPUs (AMD EPYC).", "RPBE relaxation of a bulk metal in the DFT code, 2 runs (1 to 2 atoms): 7 to 9 s each on 8 vCPUs (AMD EPYC).", "RPBE relaxation of a clean slab (10 atoms): 12 s on 16 vCPUs (AMD EPYC).", "RPBE relaxation of whole layers, with the search for lower states, in the DFT code, 4 runs (11 to 13 atoms): 114 to 206 s each on 8 vCPUs (AMD EPYC).", "RPBE relaxation of whole layers from a shifted start, with no symmetry, in the DFT code, 4 runs (11 to 13 atoms): 67 to 161 s each on 8 vCPUs (AMD EPYC).", "r²SCAN+rVV10 single point of a clean slab, with the search for lower states, in the DFT code (10 atoms): 193 s on 16 vCPUs (AMD EPYC).", "r²SCAN+rVV10 states of a free atom in the DFT code (1 atoms): 146 s on 8 vCPUs (AMD EPYC).", "PBEsol single point of a clean slab, with the search for lower states, in the DFT code (10 atoms): 49 s on 16 vCPUs (AMD EPYC).", "PBEsol states of a free atom in the DFT code (1 atoms): 24 s on 8 vCPUs (AMD EPYC).", "rev-vdW-DF2 single point of a clean slab, with the search for lower states, in the DFT code (10 atoms): 43 s on 16 vCPUs (AMD EPYC).", "rev-vdW-DF2 states of a free atom in the DFT code (1 atoms): 72 s on 8 vCPUs (AMD EPYC).", "RPBE single point of a clean slab, with the search for lower states, in the DFT code (10 atoms): 49 s on 16 vCPUs (AMD EPYC).", "RPBE states of a free atom in the DFT code (1 atoms): 65 s on 8 vCPUs (AMD EPYC)."]}